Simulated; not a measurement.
{"formula": "PbTcO4Cl", "space_group": "Pmn2_1", "property": "orbital make-up of the electronic states", "method": {"name": "r²SCAN, with Löwdin's projections of the states", "program": "our DFT code", "known_error": "In our tests on 61 crystals, our DFT code and VASP agreed within 0.05 eV on a centre and 1 point on a share nine times in ten, but another choice of orbitals often changes a share by 10 to 60% of itself, and typically moves a centre by 0.1 eV, or by 0.3 for an early metal's d and 0.7 for a metal's p."}, "notes": ["Our DFT code projects the states on free atoms' orbitals, made orthogonal by Löwdin's method, and our own script averages over energy, so counts and shares are approximate.", "A shell's centre is the mean energy of the middle 80% of its filled states, over all its element's atoms, and its marks are the means around their 10% and 90% points. Its count includes its share of the bonds, so a formally empty shell has one too.", "What a shell has below the lowest energy that is counted, as in the 2s bands of N, O and F, is left out, so its count can be short.", "Energies are from the valence-band top, and states are counted down to −12 eV, or −17 for Pb 6s. A shell may have gaps between its marks, so its centre is a mean and needn't be a level. Weight in a distant band can pull a mark far out, and the centre too.", "The shares of the highest filled and the lowest empty state are means over any states that are degenerate with them. Those within 0.3 eV can differ, since a flatter band nearby can outweigh that state.", "The rest of the states lies in shells that aren't named, such as most elements' outer s, or in no orbital, as between the atoms. Most metals' empty p shells aren't projected on, so their neighbours' counts and shares take in part of that weight.", "These states are calculated without spin–orbit coupling, which would split Pb 6p.", "The remaining notes are on the crystal's structure and ground state.", "The gap in r²SCAN is typically 20 to 30% too narrow, by our tests."], "values": {"filled_shells": {"Pb 6s": {"electrons_per_atom": 1.9, "centre_eV": -5.23, "lower_mark_eV": -6.9, "upper_mark_eV": -0.5}, "Pb 6p": {"electrons_per_atom": 0.8, "centre_eV": -2.62, "lower_mark_eV": -5.1, "upper_mark_eV": -0.8}, "Tc 4d": {"electrons_per_atom": 4.2, "centre_eV": -4.81, "lower_mark_eV": -5.6, "upper_mark_eV": -3.9}, "O 2p": {"electrons_per_atom": 4.6, "centre_eV": -2.51, "lower_mark_eV": -5.2, "upper_mark_eV": -0.8}, "Cl 3p": {"electrons_per_atom": 5.5, "centre_eV": -1.0, "lower_mark_eV": -2.7, "upper_mark_eV": -0.2}}, "shares_within_0.3_eV_of_the_valence_band_top_percent": {"Cl 3p": 59, "O 2p": 23, "Pb 6s": 14, "Pb 6p": 2, "Tc 4d": 1, "the rest": 1}, "shares_within_0.3_eV_of_the_conduction_band_bottom_percent": {"Tc 4d": 47, "O 2p": 44, "Pb 6p": 5, "Cl 3p": 1, "the rest": 3}, "shares_of_the_highest_filled_state_percent": {"Cl 3p": 68, "O 2p": 17, "Pb 6s": 12, "Pb 6p": 2, "the rest": 1}, "shares_of_the_lowest_empty_state_percent": {"Tc 4d": 48, "O 2p": 40, "Pb 6p": 8, "Cl 3p": 1, "the rest": 4}}, "structure": {"cell": {"a": 5.666, "b": 9.381, "c": 4.554}, "sites": [["Pb", "2a", 0, 0.1781, 0], ["Tc", "2a", 0, 0.6291, 0.0085], ["O", "2a", 0, 0.4558, 0.8907], ["O", "2a", 0, 0.628, 0.3803], ["O", "4b", 0.2489, 0.2816, 0.3973], ["Cl", "2a", 0, 0.9639, 0.4367]], "relaxed_in": "r²SCAN", "starting_structure": "a guess, made by putting other elements into another crystal's structure, and relaxing or resizing it with learned potentials"}, "ground_state": {"method": "r²SCAN", "program": "our DFT code", "energy_above_hull_meV_per_atom": 0, "magnetic_order": "none"}, "run_times": {"this_property": ["Our DFT code, r²SCAN single point with density of states (14 atoms, 90 k-points, 720-point k-mesh for the density of states): 68 s on 16 vCPUs (Intel Xeon)."]}}